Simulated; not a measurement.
{"series": "Selective deposition: W(CO)₆ [hexacarbonyltungsten] on a layer of each inhibitor on amorphous Al₂O₃ with 7.2 OH per nm²", "what_changes": "the inhibitor", "about": "These values are gathered from the members' own records, and the series may have further members that aren't given here. A pair of members is compared in the methods that have both. The methods disagree on it if two put it in opposite orders, each by more than any stated margin, and it's otherwise too close to tell if one is within that margin. Signs are counted likewise. A percentage is null where the mean size is within the margin. Agreement between methods doesn't show that they're right.", "quantities": [{"quantity": "the whole precursor's adsorption energy on the full layer, in eV", "methods_and_checks": ["Plane-wave PAW DFT on slabs in the DFT code. Learned potentials proposed the structures, r²SCAN+rVV10 converged them, and any other method is a single point on those. Energies have no zero-point terms. Each member has the fastest of its searched reactions, by transition-state theory at 250 °C and 10 Pa, so the sort can change along the series. A product can fall back until its by-product leaves, or until a further step uses it up, which is assumed to take a second. An H atom that splits off an arriving molecule on a metal is assumed not to return. The layer is one packing in a small periodic cell, on an ideal slab, and a missing molecule repeats in every cell. A real layer has a range of gaps, and boundaries and dirt, and can spread aside to make room. A co-reactant can also change it, as by hydrolysing a silane's remaining ligands. So these numbers don't say whether a real film grows. No barrier in a layer has been checked against a measurement. Forty cases on layers were searched again, from another seed and with twice the effort. In r²SCAN+rVV10, 76 bound states moved by 0.06 eV on average (5% of the binding), and three were lower by 0.2 to 0.9 eV. 126 reactions' tops moved by 0.15 eV (13% of their mean distance from the gas's level): 12 were lower by 0.2 to 1.3 eV, and 14 higher by 0.2 to 1.0. So the fastest rate at 250 °C moved over a hundredfold on 17 of 75 faces. Both searches share their potentials and their rules for sites, and can miss the same path. These are calculated steps on ideal slabs, and no forecast of whether or where a film grows, even where the methods agree. A rule that we built on such steps called 22 of 50 published cases of selective deposition rightly (44%), where always saying “no selectivity” gets 25."], "members": [{"member": "SiMe₃(NMe₂) [(dimethylamino)trimethylsilane]", "r²SCAN+rVV10": -0.63, "rev-vdW-DF2": -0.54, "optB88-vdW": -0.83, "HSE06-D3(BJ)": -0.73, "ωB97M-V": -0.69}, {"member": "aniline", "r²SCAN+rVV10": -0.35, "rev-vdW-DF2": -0.3, "optB88-vdW": -0.48, "HSE06-D3(BJ)": -0.43, "ωB97M-V": -0.4}], "agreement": {"margin": 0.1, "all methods": {"on_each_member's_sign": {"agree": 2, "disagree": 0}, "on_each_pair's_order": {"agree": 1, "disagree": 0}}, "rev-vdW-DF2 against r²SCAN+rVV10": {"on_each_member's_sign": {"agree": 2, "disagree": 0}, "on_each_pair's_order": {"agree": 1, "disagree": 0}, "mean_difference": 0.07, "mean_absolute_difference_as_percent_of_the_mean_size": 14.3, "mean_absolute_difference_in_changes_between_members_as_percent_of_their_mean_size": 14.3}, "optB88-vdW against r²SCAN+rVV10": {"on_each_member's_sign": {"agree": 2, "disagree": 0}, "on_each_pair's_order": {"agree": 1, "disagree": 0}, "mean_difference": -0.165, "mean_absolute_difference_as_percent_of_the_mean_size": 33.7, "mean_absolute_difference_in_changes_between_members_as_percent_of_their_mean_size": 25.0}, "HSE06-D3(BJ) against r²SCAN+rVV10": {"on_each_member's_sign": {"agree": 2, "disagree": 0}, "on_each_pair's_order": {"agree": 1, "disagree": 0}, "mean_difference": -0.09, "mean_absolute_difference_as_percent_of_the_mean_size": 18.4, "mean_absolute_difference_in_changes_between_members_as_percent_of_their_mean_size": 7.1}, "ωB97M-V against r²SCAN+rVV10": {"on_each_member's_sign": {"agree": 2, "disagree": 0}, "on_each_pair's_order": {"agree": 1, "disagree": 0}, "mean_difference": -0.055, "mean_absolute_difference_as_percent_of_the_mean_size": 11.2, "mean_absolute_difference_in_changes_between_members_as_percent_of_their_mean_size": 3.6}}}, {"quantity": "the energy of the fastest reaction's top on the full layer, from the reactants, in eV", "methods_and_checks": ["Plane-wave PAW DFT on slabs in the DFT code. Learned potentials proposed the structures, r²SCAN+rVV10 converged them, and any other method is a single point on those. Energies have no zero-point terms. Each member has the fastest of its searched reactions, by transition-state theory at 250 °C and 10 Pa, so the sort can change along the series. A product can fall back until its by-product leaves, or until a further step uses it up, which is assumed to take a second. An H atom that splits off an arriving molecule on a metal is assumed not to return. The layer is one packing in a small periodic cell, on an ideal slab, and a missing molecule repeats in every cell. A real layer has a range of gaps, and boundaries and dirt, and can spread aside to make room. A co-reactant can also change it, as by hydrolysing a silane's remaining ligands. So these numbers don't say whether a real film grows. No barrier in a layer has been checked against a measurement. Forty cases on layers were searched again, from another seed and with twice the effort. In r²SCAN+rVV10, 76 bound states moved by 0.06 eV on average (5% of the binding), and three were lower by 0.2 to 0.9 eV. 126 reactions' tops moved by 0.15 eV (13% of their mean distance from the gas's level): 12 were lower by 0.2 to 1.3 eV, and 14 higher by 0.2 to 1.0. So the fastest rate at 250 °C moved over a hundredfold on 17 of 75 faces. Both searches share their potentials and their rules for sites, and can miss the same path. These are calculated steps on ideal slabs, and no forecast of whether or where a film grows, even where the methods agree. A rule that we built on such steps called 22 of 50 published cases of selective deposition rightly (44%), where always saying “no selectivity” gets 25."], "members": [{"member": "SiMe₃(NMe₂) [(dimethylamino)trimethylsilane]", "note": "W(CO)₆ → W(CO)₅* + CO. Somewhere on its path other bonds changed too, or an inhibitor was pushed up.", "r²SCAN+rVV10": 2.24, "rev-vdW-DF2": 2.62, "optB88-vdW": 2.13, "HSE06-D3(BJ)": 2.42, "ωB97M-V": 2.12}, {"member": "aniline", "note": "[C₆H₆N]* + W(CO)₆ → [C₆H₆N]W(CO)₅* + CO, where the inhibitor's group is in square brackets. Its top is a constrained structure, and no saddle.", "r²SCAN+rVV10": 4.48, "rev-vdW-DF2": 4.74, "optB88-vdW": 4.48, "HSE06-D3(BJ)": 4.68, "ωB97M-V": 4.48}], "agreement": {"margin": 0.1, "all methods": {"on_each_member's_sign": {"agree": 2, "disagree": 0}, "on_each_pair's_order": {"agree": 1, "disagree": 0}}, "rev-vdW-DF2 against r²SCAN+rVV10": {"on_each_member's_sign": {"agree": 2, "disagree": 0}, "on_each_pair's_order": {"agree": 1, "disagree": 0}, "mean_difference": 0.32, "mean_absolute_difference_as_percent_of_the_mean_size": 9.5, "mean_absolute_difference_in_changes_between_members_as_percent_of_their_mean_size": 5.4}, "optB88-vdW against r²SCAN+rVV10": {"on_each_member's_sign": {"agree": 2, "disagree": 0}, "on_each_pair's_order": {"agree": 1, "disagree": 0}, "mean_difference": -0.055, "mean_absolute_difference_as_percent_of_the_mean_size": 1.6, "mean_absolute_difference_in_changes_between_members_as_percent_of_their_mean_size": 4.9}, "HSE06-D3(BJ) against r²SCAN+rVV10": {"on_each_member's_sign": {"agree": 2, "disagree": 0}, "on_each_pair's_order": {"agree": 1, "disagree": 0}, "mean_difference": 0.19, "mean_absolute_difference_as_percent_of_the_mean_size": 5.7, "mean_absolute_difference_in_changes_between_members_as_percent_of_their_mean_size": 0.9}, "ωB97M-V against r²SCAN+rVV10": {"on_each_member's_sign": {"agree": 2, "disagree": 0}, "on_each_pair's_order": {"agree": 1, "disagree": 0}, "mean_difference": -0.06, "mean_absolute_difference_as_percent_of_the_mean_size": 1.8, "mean_absolute_difference_in_changes_between_members_as_percent_of_their_mean_size": 5.4}}}, {"quantity": "the whole precursor's adsorption energy on the layer with one molecule missing, in eV", "methods_and_checks": ["Plane-wave PAW DFT on slabs in the DFT code. Learned potentials proposed the structures, r²SCAN+rVV10 converged them, and any other method is a single point on those. Energies have no zero-point terms. Each member has the fastest of its searched reactions, by transition-state theory at 250 °C and 10 Pa, so the sort can change along the series. A product can fall back until its by-product leaves, or until a further step uses it up, which is assumed to take a second. An H atom that splits off an arriving molecule on a metal is assumed not to return. The layer is one packing in a small periodic cell, on an ideal slab, and a missing molecule repeats in every cell. A real layer has a range of gaps, and boundaries and dirt, and can spread aside to make room. A co-reactant can also change it, as by hydrolysing a silane's remaining ligands. So these numbers don't say whether a real film grows. No barrier in a layer has been checked against a measurement. Forty cases on layers were searched again, from another seed and with twice the effort. In r²SCAN+rVV10, 76 bound states moved by 0.06 eV on average (5% of the binding), and three were lower by 0.2 to 0.9 eV. 126 reactions' tops moved by 0.15 eV (13% of their mean distance from the gas's level): 12 were lower by 0.2 to 1.3 eV, and 14 higher by 0.2 to 1.0. So the fastest rate at 250 °C moved over a hundredfold on 17 of 75 faces. Both searches share their potentials and their rules for sites, and can miss the same path. These are calculated steps on ideal slabs, and no forecast of whether or where a film grows, even where the methods agree. A rule that we built on such steps called 22 of 50 published cases of selective deposition rightly (44%), where always saying “no selectivity” gets 25."], "members": [{"member": "SiMe₃(NMe₂) [(dimethylamino)trimethylsilane]", "r²SCAN+rVV10": -0.7, "rev-vdW-DF2": -0.5, "optB88-vdW": -0.86, "HSE06-D3(BJ)": -0.77, "ωB97M-V": -0.77}, {"member": "aniline", "r²SCAN+rVV10": -0.48, "rev-vdW-DF2": -0.42, "optB88-vdW": -0.63, "HSE06-D3(BJ)": -0.6}], "agreement": {"margin": 0.1, "all methods": {"on_each_member's_sign": {"agree": 2, "disagree": 0}, "on_each_pair's_order": {"agree": 0, "disagree": 0, "too_close_to_tell": 1}}, "rev-vdW-DF2 against r²SCAN+rVV10": {"on_each_member's_sign": {"agree": 2, "disagree": 0}, "on_each_pair's_order": {"agree": 0, "disagree": 0, "too_close_to_tell": 1}, "mean_difference": 0.13, "mean_absolute_difference_as_percent_of_the_mean_size": 22.0, "mean_absolute_difference_in_changes_between_members_as_percent_of_their_mean_size": 63.6}, "optB88-vdW against r²SCAN+rVV10": {"on_each_member's_sign": {"agree": 2, "disagree": 0}, "on_each_pair's_order": {"agree": 1, "disagree": 0}, "mean_difference": -0.155, "mean_absolute_difference_as_percent_of_the_mean_size": 26.3, "mean_absolute_difference_in_changes_between_members_as_percent_of_their_mean_size": 4.5}, "HSE06-D3(BJ) against r²SCAN+rVV10": {"on_each_member's_sign": {"agree": 2, "disagree": 0}, "on_each_pair's_order": {"agree": 1, "disagree": 0}, "mean_difference": -0.095, "mean_absolute_difference_as_percent_of_the_mean_size": 16.1, "mean_absolute_difference_in_changes_between_members_as_percent_of_their_mean_size": 22.7}}}, {"quantity": "the energy of the fastest reaction's top on the layer with one molecule missing, from the reactants, in eV", "methods_and_checks": ["Plane-wave PAW DFT on slabs in the DFT code. Learned potentials proposed the structures, r²SCAN+rVV10 converged them, and any other method is a single point on those. Energies have no zero-point terms. Each member has the fastest of its searched reactions, by transition-state theory at 250 °C and 10 Pa, so the sort can change along the series. A product can fall back until its by-product leaves, or until a further step uses it up, which is assumed to take a second. An H atom that splits off an arriving molecule on a metal is assumed not to return. The layer is one packing in a small periodic cell, on an ideal slab, and a missing molecule repeats in every cell. A real layer has a range of gaps, and boundaries and dirt, and can spread aside to make room. A co-reactant can also change it, as by hydrolysing a silane's remaining ligands. So these numbers don't say whether a real film grows. No barrier in a layer has been checked against a measurement. Forty cases on layers were searched again, from another seed and with twice the effort. In r²SCAN+rVV10, 76 bound states moved by 0.06 eV on average (5% of the binding), and three were lower by 0.2 to 0.9 eV. 126 reactions' tops moved by 0.15 eV (13% of their mean distance from the gas's level): 12 were lower by 0.2 to 1.3 eV, and 14 higher by 0.2 to 1.0. So the fastest rate at 250 °C moved over a hundredfold on 17 of 75 faces. Both searches share their potentials and their rules for sites, and can miss the same path. These are calculated steps on ideal slabs, and no forecast of whether or where a film grows, even where the methods agree. A rule that we built on such steps called 22 of 50 published cases of selective deposition rightly (44%), where always saying “no selectivity” gets 25."], "members": [{"member": "SiMe₃(NMe₂) [(dimethylamino)trimethylsilane]", "note": "W(CO)₆ → W(CO)₅* + CO.", "r²SCAN+rVV10": 0.76, "rev-vdW-DF2": 0.97, "optB88-vdW": 0.54, "HSE06-D3(BJ)": 0.77, "ωB97M-V": 0.72}, {"member": "aniline", "note": "[C₆H₆N]* + W(CO)₆ → [C₆H₆N]W(CO)₅* + CO, where the inhibitor's group is in square brackets.", "r²SCAN+rVV10": 1.35, "rev-vdW-DF2": 1.61, "optB88-vdW": 1.2, "HSE06-D3(BJ)": 1.39}], "agreement": {"margin": 0.1, "all methods": {"on_each_member's_sign": {"agree": 2, "disagree": 0}, "on_each_pair's_order": {"agree": 1, "disagree": 0}}, "rev-vdW-DF2 against r²SCAN+rVV10": {"on_each_member's_sign": {"agree": 2, "disagree": 0}, "on_each_pair's_order": {"agree": 1, "disagree": 0}, "mean_difference": 0.235, "mean_absolute_difference_as_percent_of_the_mean_size": 22.3, "mean_absolute_difference_in_changes_between_members_as_percent_of_their_mean_size": 8.5}, "optB88-vdW against r²SCAN+rVV10": {"on_each_member's_sign": {"agree": 2, "disagree": 0}, "on_each_pair's_order": {"agree": 1, "disagree": 0}, "mean_difference": -0.185, "mean_absolute_difference_as_percent_of_the_mean_size": 17.5, "mean_absolute_difference_in_changes_between_members_as_percent_of_their_mean_size": 11.9}, "HSE06-D3(BJ) against r²SCAN+rVV10": {"on_each_member's_sign": {"agree": 2, "disagree": 0}, "on_each_pair's_order": {"agree": 1, "disagree": 0}, "mean_difference": 0.025, "mean_absolute_difference_as_percent_of_the_mean_size": 2.4, "mean_absolute_difference_in_changes_between_members_as_percent_of_their_mean_size": 5.1}}}]}